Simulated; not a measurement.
{"formula": "La3Ga5GeO14", "space_group": "P321", "property": "elastic stiffness", "method": {"name": "r²SCAN, from the stresses under strains of about 1% with the atoms relaxed, at 0 K", "program": "dft", "known_error": "In our tests of r²SCAN on semiconductors and insulators without moments, the bulk modulus was typically 6% from the measured one (167 crystals), and the shear modulus 4%, mostly too high (57)."}, "notes": ["The constants are the independent ones, in Voigt's notation, with x along a and y in the plane of a and b.", "The first three moduli are a polycrystal's, as Hill's means of Reuss's and Voigt's bounds, and they give the sound speeds and the Debye temperature. The hydrostatic bulk modulus is a single crystal's, in the limit of zero pressure. The minimum conductivity is Cahill's estimate of what vibrations alone would carry in the same solid fully disordered, at high temperature, and isn't the crystal's.", "An elastically stable crystal can still have unstable vibrations.", "The remaining notes are on the crystal's structure and ground state.", "The gap in r²SCAN is typically 20 to 30% too narrow, by our tests."], "structure": {"cell": {"a": 8.234, "c": 5.067}, "sites": [["La", "3e", 0.4231, 0, 0], ["Ga", "2d", "1/3", "2/3", 0.4692], ["Ga", "3f", 0.7635, 0, 0.5], ["Ge", "1a", 0, 0, 0], ["O", "2d", "1/3", "2/3", 0.8245], ["O", "6g", 0.0785, 0.2122, 0.7731], ["O", "6g", 0.1491, 0.6946, 0.3064]], "relaxed_in": "r²SCAN", "starting_structure": "a guess, made by putting other elements into another crystal's structure, and relaxing or resizing it with learned potentials"}, "values": {"bulk_modulus_GPa": 147, "shear_modulus_GPa": 50.6, "young_modulus_GPa": 136, "poisson_ratio": 0.35, "elastically_stable": true, "elastic_constants_GPa": {"C11": 204, "C12": 118, "C13": 104, "C33": 270, "C44": 53.8, "C14": -13.5}, "density_g_per_cm3": 5.93, "hydrostatic_bulk_modulus_GPa": 146, "bulk_modulus_bounds_GPa": [146, 148], "shear_modulus_bounds_GPa": [47.8, 53.5], "universal_anisotropy_index": 0.61, "bulk_over_shear_modulus": 2.9, "young_moduli_along_x_y_z_GPa": [119, 119, 202], "linear_compressibilities_along_x_y_z_per_TPa": [2.54, 2.54, 1.75], "longitudinal_sound_speed_km_per_s": 6.02, "transverse_sound_speed_km_per_s": 2.92, "mean_sound_speed_km_per_s": 3.28, "debye_temperature_K": 417, "minimum_lattice_thermal_conductivity_W_per_m_K": 1.2}, "ground_state": {"method": "r²SCAN", "program": "dft", "energy_above_hull_meV_per_atom": 0, "magnetic_order": "none"}, "run_times": {"this_property": ["r²SCAN relaxation in a fixed cell for the elastic constants, 5 runs (23 atoms, 72 k-points): from 13 s (2 steps) to 47 s (5 steps) on 16 vCPUs (AMD EPYC), summing to 2.8 min."]}}